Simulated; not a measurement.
{"formula": "NiHf2S4", "space_group": "Cm", "property": "Seebeck coefficient against doping and temperature", "of": {"carriers": "holes"}, "method": {"name": "Boltzmann equation at a constant relaxation time, on r²SCAN's bands with spin–orbit coupling", "program": "The DFT code and BoltzTraP2 26.3.1", "known_error": "In our tests on 18 doped crystals with gaps under 1 eV in r²SCAN, it missed 76 measured coefficients by 24 μV/K in the median, and nine in ten by under 100."}, "notes": ["BoltzTraP2 interpolated the bands from 538 k-points that symmetry leaves distinct, and misses further points near the edges by about 1 meV.", "Each mass is that of one parabolic band with as many holes and the same conductivity or Seebeck coefficient. Those are of the holes alone, and count the undoped crystal's own among them.", "The values without an axis are for grains of all orientations side by side. In so low a symmetry the axes are the conductivity's principal ones, which are found anew at each doping and temperature.", "While one sign of carrier conducts, the coefficient depends on how the relaxation time changes with energy, and not on its length. The second set of values has scattering in proportion to the density of states, which in doped crystals missed measurements by more, nearly always falling short, and sometimes had the wrong sign.", "Doping only moves the Fermi level in the static crystal's bands, which is crude at 10²¹ per cm³. Phonon drag and polarons are left out, and whether the crystal can be so doped or so heated isn't calculated."], "caution": "Some of these results are doubtful; see the notes after them.", "values": {"net_doping_per_cm3": [1e+18, 1e+19, 1e+20, 1e+21], "seebeck_coefficient_microvolt_per_K": {"300 K": [402, 233, 88, 49], "600 K": [-11, 156, 172, 93], "900 K": [-50, -14, 174, 131]}, "seebeck_coefficient_with_scattering_by_density_of_states_microvolt_per_K": {"300 K": [358, 174, 33, -2], "600 K": [203, 208, 85, 0], "900 K": [108, 118, 116, 17]}, "seebeck_coefficient_by_axis_microvolt_per_K": {"best conducting": {"300 K": [403, 233, 85, 56], "600 K": [-19, 149, 159, 107], "900 K": [-84, -47, 147, 150]}, "second": {"300 K": [403, 228, 82, 41], "600 K": [31, 179, 170, 78], "900 K": [-25, 12, 189, 110]}, "third": {"300 K": [397, 251, 107, 48], "600 K": [-67, 125, 204, 93], "900 K": [-28, 5, 196, 129]}}, "conductivity_over_relaxation_time_1e18_per_ohm_m_s": {"300 K": [0.049, 0.46, 3.6, 21], "600 K": [0.47, 0.58, 3.1, 20], "900 K": [2.0, 2.0, 3.1, 19]}, "conductivity_over_relaxation_time_by_axis_1e18_per_ohm_m_s": {"best conducting": {"300 K": [0.064, 0.6, 4.8, 24], "600 K": [0.6, 0.75, 3.9, 24], "900 K": [2.4, 2.4, 3.6, 23]}, "second": {"300 K": [0.061, 0.57, 4.2, 22], "600 K": [0.5, 0.66, 3.6, 21], "900 K": [2.2, 2.2, 3.6, 18]}, "third": {"300 K": [0.021, 0.2, 1.9, 17], "600 K": [0.3, 0.34, 1.8, 16], "900 K": [1.3, 1.3, 2.1, 14]}}, "undoped_seebeck_coefficient_microvolt_per_K": {"300 K": 18, "600 K": -36, "900 K": -54}, "undoped_seebeck_coefficient_with_scattering_by_density_of_states_microvolt_per_K": {"300 K": 422, "600 K": 198, "900 K": 107}, "undoped_seebeck_coefficient_by_axis_microvolt_per_K": {"best conducting": {"300 K": 33, "600 K": -45, "900 K": -88}, "second": {"300 K": 132, "600 K": 7, "900 K": -29}, "third": {"300 K": -212, "600 K": -92, "900 K": -32}}, "undoped_conductivity_over_relaxation_time_1e18_per_ohm_m_s": {"300 K": 0.012, "600 K": 0.46, "900 K": 2.0}, "undoped_conductivity_over_relaxation_time_by_axis_1e18_per_ohm_m_s": {"best conducting": {"300 K": 0.015, "600 K": 0.59, "900 K": 2.4}, "second": {"300 K": 0.013, "600 K": 0.5, "900 K": 2.1}, "third": {"300 K": 0.0075, "600 K": 0.3, "900 K": 1.3}}, "undoped_carriers_of_each_sign_per_cm3": {"300 K": 1.5e+17, "600 K": 6.9e+18, "900 K": 3.6e+19}, "fermi_level_below_the_valence_band_top_eV": {"300 K": [-0.06, 0.0, 0.11, 0.32], "600 K": [-0.09, -0.06, 0.07, 0.3], "900 K": [-0.08, -0.07, 0.02, 0.27]}, "conductivity_mass_in_electron_masses": {"300 K": [0.6, 0.62, 0.78, 1.3], "600 K": [0.79, 0.79, 0.91, 1.4], "900 K": [1.0, 1.0, 1.1, 1.5]}, "seebeck_mass_in_electron_masses": {"300 K": [0.59, 0.59, 0.66, 1.6], "600 K": [0.72, 0.73, 0.83, 1.7], "900 K": [1.0, 1.0, 1.1, 1.7]}, "highest_power_factor_over_relaxation_time_1e10_W_per_m_K2_s": {"300 K": 5.0, "600 K": 18, "900 K": 32}, "doping_at_that_power_factor_per_cm3": {"300 K": 1e+21, "600 K": 1e+21, "900 K": 1e+21}, "seebeck_coefficient_at_that_power_factor_microvolt_per_K": {"300 K": 49, "600 K": 93, "900 K": 131}, "with_a_coefficient_of_at_least_100_microvolt_per_K": {"highest_power_factor_over_relaxation_time_1e10_W_per_m_K2_s": {"300 K": 3.0, "600 K": 16}, "doping_at_that_power_factor_per_cm3": {"300 K": 4e+19, "600 K": 8e+20}, "seebeck_coefficient_at_that_power_factor_microvolt_per_K": {"300 K": 138, "600 K": 100}}, "gap_of_these_bands_eV": 0.28}, "structure": {"cell": {"a": 13.202, "b": 3.657, "c": 6.251, "beta": 118.33}, "sites": [["Ni", "2a", 0, 0, 0], ["Hf", "2a", 0.1776, 0, 0.5025], ["Hf", "2a", 0.6718, 0, 0.0093], ["S", "2a", 0.0508, 0, 0.7089], ["S", "2a", 0.3012, 0, 0.2972], ["S", "2a", 0.5464, 0, 0.2173], ["S", "2a", 0.8017, 0, 0.798]], "relaxed_in": "r²SCAN", "starting_structure": "a guess, made by putting other elements into another crystal's structure, and relaxing or resizing it with learned potentials"}, "ground_state": {"method": "r²SCAN", "program": "dft", "energy_above_hull_meV_per_atom": 13, "magnetic_order": "none"}, "notes_on_the_results": {"notes": ["The undoped crystal's own electrons and holes change the coefficient by 10 μV/K or more up to 10¹⁸ per cm³ at 300 K, up to 10¹⁹ at 600 K and up to 10²⁰ at 900 K, and the second set's often at heavier doping and lower temperature too. Those values, of which some even have their sign reversed, hang on the gap, and on giving electrons and holes the same relaxation time. r²SCAN usually makes a gap too narrow. HSE06 gives these bands a gap of 0.88 eV.", "The bands have a gap of 0.28 eV, against a gap of 0.29 eV without spin–orbit coupling.", "Within 0.3 eV of their top, the valence bands have maxima at Γ (one valley) and at Γ (one valley, 0.22 eV lower).", "The undoped values hang on the gap, and the coefficient above all on the assumption that electrons and holes have the same relaxation time. At 600 and 900 K the two sets disagree even in its sign, so the bands alone don't settle it.", "The highest power factor is sought among the dopings of 10¹⁷ to 10²¹ per cm³ that give the coefficient the carriers' own sign, and leave the Fermi level within 0.5 eV of the gap. At 300, 600 and 900 K it is still rising at one of those limits. At 300 and 600 K its coefficient is under 100 μV/K in size, so the carriers' own conduction of heat would leave a poor thermoelectric.", "The remaining notes are on the crystal's structure and ground state.", "In r²SCAN, a gap as narrow as this crystal's is often half the real one, or less."]}, "run_times": {"this_property": ["r²SCAN+SOC single point with band energies, 3 runs (7 atoms, 135 k-points): from 20 s (bands at 85 k-points) to 40 s (bands at 246 k-points) on 16 vCPUs (AMD EPYC), summing to 96 s.", "BoltzTraP2, band interpolation and Boltzmann transport (7 atoms, 12 bands, 538 irreducible k-points): 13 s on 4 vCPUs (AMD EPYC).", "BoltzTraP2, band interpolation and search for valleys (7 atoms, 12 bands, 538 irreducible k-points): 6 s on 4 vCPUs (AMD EPYC).", "Together these used 27 vCPU-minutes."]}}